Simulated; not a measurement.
{"formula": "EuAu3", "space_group": "Cmcm", "property": "magnetic ground state among collinear orders", "method": {"name": "r²SCAN", "program": "dft", "known_error": "On compounds whose moments are Eu's in our tests, it told rightly whether a magnet has a net moment or is an antiferromagnet in 40 of 65, gave a net moment to 25 of the 51 antiferromagnets, and gave moments to all 6 that have no magnetic order. Its competing phases and elements may have used any of our builds. Put on one zero, their energies agreed within 0.13 meV per atom in nine of ten, but about one magnetic run in fifty ended in another state."}, "notes": ["The moments are spins alone, and a site's is that within a sphere whose radius is about 0.4 of its atom's shortest bond.", "The values with spin–orbit coupling rest on a further run, with no atom moved and the spins started along c. All the others leave it out.", "r²SCAN puts Eu's filled 4f levels too high, which narrows the gap of a compound of divalent Eu or closes it, and its volume can be 5% too small.", "r²SCAN can choose the wrong magnetic order in a metal."], "caution": "Some of these results are doubtful; see the notes after them.", "structure": {"cell": {"a": 4.485, "b": 10.617, "c": 7.39}, "sites": [["Eu", "4c", 0, 0.0779, 0.25], ["Au", "4c", 0, 0.7838, 0.25], ["Au", "8f", 0, 0.3766, 0.0572]], "relaxed_in": "r²SCAN", "starting_structure": "a guess, made by putting other elements into another crystal's structure, and relaxing or resizing it with learned potentials"}, "values": {"magnetic_order": "antiferromagnetic", "kind_of_order_is_decided_in_this_method": true, "net_moment_μB_per_formula_unit": 0.0, "site_moments_μB": {"Eu": [6.76, -6.76]}, "with_spin_orbit": {"sizes_of_spin_moments_μB": {"Eu": 6.7}}, "without_it_on_the_same_k_points": {"sizes_of_spin_moments_μB": {"Eu": 6.76}}, "list_of_orders": [{"order": "the ground state's order (spins opposed in all of the Eu–Eu pairs at 4.05 Å, all at 4.49 Å and half at 5.66 Å)", "energy_meV_per_magnetic_atom": -5.1}, {"order": "spins opposed in half of the Eu–Eu pairs at 4.05 Å, all at 4.49 Å and half at 5.66 Å", "energy_meV_per_magnetic_atom": -2.7}, {"order": "spins opposed in none of the Eu–Eu pairs at 4.05 Å, all at 4.49 Å and half at 5.66 Å", "energy_meV_per_magnetic_atom": -1.5}, {"order": "spins opposed in all of the Eu–Eu pairs at 4.05 Å, none at 4.49 Å and none at 5.66 Å", "energy_meV_per_magnetic_atom": -1.1}, {"order": "parallel spins", "energy_meV_per_magnetic_atom": 0}]}, "ground_state": {"method": "r²SCAN", "program": "dft", "energy_above_hull_meV_per_atom": 0}, "notes_on_the_results": {"notes": ["By their coarse meshes of k-points, the list's energies can be several meV off.", "Spins are opposed in all of the Eu–Eu pairs at 4.05 Å and in all at 4.49 Å. The spins form alternating (112) layers, 2.8 Å apart.", "This is the lowest state found from nine collinear starts. The list's distances and energies, per Eu, are from rougher runs with fewer k-points, on the structure relaxed from parallel spins. With the full k-points, and relaxed only where that promised a gain, this state lies 4.5 meV per Eu below parallel spins. Relaxing this order promised next to no gain, so its structure is the one to which the parallel start relaxed. The list leaves out further states, from −0.9 up.", "Spin–orbit coupling takes the ground state's density of states at the Fermi level from 0.47 to 0.71 per eV per atom. So large a change may come from a sharp peak, and is then unreliable."]}}